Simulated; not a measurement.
{"reaction": "GeCl4 + (CH3)3CNH2 → GeCl3NHC(CH3)3 + HCl", "what": "Protolysis in the gas: the (CH3)3CNH of (CH3)3CNH2 takes the place of Cl on Ge, and that leaves with its H.", "about": "One reaction of two uncharged molecules in the gas. The first is a precursor for atomic layer or chemical vapour deposition, a fragment of one or the product of its earlier exchanges, and the other a co-reactant, etchant, by-product or radical that it may meet. Such reactions run where doses overlap, and are only analogues of those on a surface. The reaction was listed by rule, so the same pair may react faster in another way, and its molecules may never have been made. Each is taken as a monomer, though some, such as BH3 and many of Al's, dimerise. Formulas show which atoms are joined, and no multiple bonds.", "method": {"program": "PySCF 2.15.1, in Gaussian basis sets with density fitting. Elements beyond Kr have scalar-relativistic core potentials, and lighter ones no relativity.", "search": "The learned potential OrbMol-v2 searched each molecule's shapes, conformers and spins. It sought the path from random guesses with the bonds half made, and by drawing the free molecules together, and followed each saddle down on both sides. Isomers of one complex are taken to interconvert freely.", "structures": "The lowest few forms of each molecule and the lowest path's saddles were relaxed in ωB97X-D3(BJ), in def2-TZVP with def2-SVP on C and H. So were that path's intermediates, and the reactants' complex and the deepest one where the potential binds them by over 34 kJ/mol, in one whole spin. That functional also gave the harmonic vibrations (by finite differences), the dipoles, the Mayer bond orders and the Hirshfeld charges, whose free atoms are spherical, spin-restricted Hartree–Fock ones.", "energies": "Single points on those structures in def2-TZVPD, with no counterpoise correction. ωB97M-V is the main method, and each molecule has the spin that is lowest in it. Open shells are unrestricted, and so is a singlet saddle, pair's complex or molecule with a partly filled d shell, where ωB97X-D3(BJ) finds that lower. Those states were tested for stability only in that functional, from which the others start. The d⁰ molecules of Cr, Ru and Os were tested too, unless a doubt says otherwise, but are taken as open shells only where all four functionals prefer that by 8 kJ/mol or more, since exact exchange favours it. Other singlet molecules are restricted and untested. r²SCAN has no exact exchange, and usually puts barriers too low. Spin–orbit coupling is left out, but for the levels of free O, OH and halogen atoms, which are from separate first-order PBE0 runs in our DFT code.", "CCSD(T)": "On restricted Hartree–Fock orbitals with a frozen core, in def2-TZVPP, plus MP2's change on going to def2-QZVPP. It isn't extrapolated to a complete basis. Transition metals' outer s and p shells, and the d shells of Ga to Br and In to I, are correlated in these valence bases with no counterpoise correction, which overbinds their saddles and complexes (by up to 26 kJ/mol, or 39%, in a few tests in MP2).", "thermal_terms": "Ideal gases at 1 bar, of rigid rotors with unscaled harmonic vibrations, each in one conformer. The entropy of modes under about 100 cm⁻¹ is damped by Grimme's formula. All the methods share these terms.", "rates": "Transition-state theory from the free reactants over each saddle, with Eckart's tunnelling. That is in series with their meeting, as hard spheres 5 Å across, and with the products' parting, by detailed balance with such a meeting (or for a single product, with its falling apart at kT/h). They're forward rates, in the limit of high pressure, with any complex in a steady state. An error of 10 kJ/mol changes one eightfold at 300 °C. The shared entropies' error can be tenfold too, and isn't in the spread."}, "known_errors": ["Against measurements on small molecules, ωB97M-V missed three of our five marks. Its reaction enthalpies are off by 7 kJ/mol on average (8%) in 27 cases with no transition metal, which passed, and by 20 (24%) in 14 with one, which missed. Its 16 rates of abstraction are off threefold on average, which passed. Its 12 other rates are off twentyfold, and their changes between like cases by 106%, which missed. The worst are its only two of transition metals: Ti(NMe2)4 with NH3 is ten million times too slow, for no known reason, and Fe(CO)4 with H2, which changes spin, 20,000 times too fast. Its 20 activation energies are off by 7 kJ/mol (42%), which missed. In that order CCSD(T), which lacks that Ti case, is off by 6%, 16%, elevenfold, eightfold and 21%. Four more cases have no calculated rate. Nearly all the rates are of silanes and germanes, and none is of Mo, W, Ru, Rh or Ir, nor of an exchange between centres, a silylation, an addition to an oxo or a transfer of O.", "In 47 random cases with a rate, most of them small, a separate search from other random starts gave one over ten times higher in 1 (2%), by 300,000 times, and over ten times lower in 2.", "DFT refines only the potential's lowest saddle for a stage, unless that fails. "], "molecules": {"GeCl4": {"spin": "singlet", "reacting_bonds": ["Ge–Cl 2.11 Å, order 1.12"], "charges_e": ["Ge +0.42"], "dipole_D": 0.0, "symmetry_number": 12}, "(CH3)3CNH2": {"spin": "singlet", "reacting_bonds": ["H–N 1.02 Å, order 0.99"], "dipole_D": 1.29, "symmetry_number": 1}, "GeCl3NHC(CH3)3": {"spin": "singlet", "reacting_bonds": ["Ge–N 1.79 Å, order 1.13"], "charges_e": ["Ge +0.45"], "dipole_D": 3.17, "symmetry_number": 1}, "HCl": {"spin": "singlet", "reacting_bonds": ["H–Cl 1.28 Å, order 0.99"], "dipole_D": 1.26, "symmetry_number": 1}}, "reaction_enthalpy_at_298_K_kJ_mol": {"ωB97M-V": 28.0, "PW6B95-D3(BJ)": 30.8, "PBE0-D3(BJ)": 31.2, "r²SCAN-D4": 32.5, "CCSD(T)": 22.2, "range": "10.3 kJ/mol, 36% of their mean size", "signs": "agree"}, "of_which_zero_point_kJ_mol": -11.4, "reaction_entropy_at_298_K_J_mol_K": -13.7, "ωB97M-V_reaction_free_energy_at_1_bar_kJ_mol": {"100 °C": 33.7, "200 °C": 35.8, "300 °C": 37.8, "400 °C": 39.8}, "paths": [{"whole_spin": "singlet", "tries": 240, "path": "The lowest found. A lower one may exist.", "stages": [{"saddle_between": "the reactants' complex and the products' complex, by descents on the potential, whose saddle is like this one", "imaginary_mode_cm-1": "115i", "enthalpy_over_the_free_reactants_at_298_K_kJ_mol": {"ωB97M-V": 40.5, "PW6B95-D3(BJ)": 43.8, "PBE0-D3(BJ)": 34.1, "r²SCAN-D4": 35.0, "range": "9.7 kJ/mol, 25% of their mean size", "signs": "agree"}, "of_which_zero_point_kJ_mol": 1.5, "entropy_at_298_K_J_mol_K": -174.4, "parting": ["Ge–Cl 3.11 Å, order 0.23", "H–N 1.12 Å, order 0.66"], "forming": ["Ge–N 1.91 Å, order 0.81", "H–Cl 1.74 Å, order 0.42"], "charge_on_the_first_reactants_atoms_e": -0.31, "structure_Å": "Cl 0.00 0.00 0.00; Ge 2.05 0.32 -0.28; Cl 2.32 2.42 0.03; Cl 2.78 -0.06 -2.21; Cl 2.02 -2.78 -0.05; C 1.88 -0.30 2.91; H 1.33 -1.18 2.55; H 1.36 0.61 2.58; H 1.88 -0.31 4.01; C 3.33 -0.32 2.41; C 4.06 -1.56 2.95; H 4.12 -1.51 4.05; H 3.53 -2.48 2.66; H 5.09 -1.61 2.56; C 4.07 0.96 2.78; H 5.10 0.94 2.38; H 4.14 1.04 3.87; H 3.56 1.85 2.40; N 3.31 -0.49 0.91; H 4.24 -0.30 0.52; H 3.03 -1.54 0.64"}]}], "rates": {"°C": [100, 200, 300, 400], "log10_rate_constant_cm3_per_molecule_and_s": {"ωB97M-V": [-21.3, -20.0, -19.2, -18.6], "PW6B95-D3(BJ)": [-21.8, -20.4, -19.5, -18.9], "PBE0-D3(BJ)": [-20.4, -19.3, -18.6, -18.1], "r²SCAN-D4": [-20.5, -19.4, -18.7, -18.2], "range": [1.4, 1.1, 0.9, 0.8]}, "ωB97M-V_log10_chance_per_collision": [-11.8, -10.6, -9.8, -9.2], "ωB97M-V_limited_at_300_°C_by": "a saddle", "ωB97M-V_tunnelling_factor_at_the_highest_saddle": [1.0, 1.0, 1.0, 1.0]}, "run_times": ["search over shapes, conformers and spins, with the learned potential OrbMol-v2, 4 runs (2 to 19 atoms): 10 to 45 s each on 4 vCPUs (AMD EPYC).", "ωB97X-D3(BJ) relaxations and vibrations, and single points in four functionals, in PySCF, 2 runs (5 to 19 atoms): 176 to 1,474 s each on 8 vCPUs (AMD EPYC).", "ωB97X-D3(BJ) relaxations and vibrations, and single points in four functionals, in PySCF, 2 runs (2 to 16 atoms): 8 to 340 s each on 4 vCPUs (AMD EPYC).", "search for a reaction's path, with the learned potential OrbMol-v2, 2 runs (21 atoms): 761 to 1,159 s each on 16 vCPUs (AMD EPYC).", "ωB97X-D3(BJ) saddle search and vibrations, and single points in four functionals, in PySCF (21 atoms): 1,347 s on 16 vCPUs (AMD EPYC).", "CCSD(T) in a triple-zeta basis, and MP2 in that and a quadruple-zeta one, in PySCF (5 atoms): 247 s on 8 vCPUs (AMD EPYC).", "CCSD(T) in a triple-zeta basis, and MP2 in that and a quadruple-zeta one, in PySCF (16 atoms): 439 s on 16 vCPUs (AMD EPYC).", "CCSD(T) in a triple-zeta basis, and MP2 in that and a quadruple-zeta one, in PySCF (19 atoms): 4,417 s on 32 vCPUs (AMD EPYC).", "CCSD(T) in a triple-zeta basis, and MP2 in that and a quadruple-zeta one, in PySCF (2 atoms): 4 s on 4 vCPUs (AMD EPYC)."]}